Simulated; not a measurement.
{"material": "Pnma NiGe(101) on P6₃/mmc InSe(0001)", "family": "metals on semiconductors and insulators", "design": {"substrate": "InSe", "film": "NiGe", "fit": 1}, "method": "One abrupt interface between two stoichiometric slabs in vacuum, at 0 K, with the film strained to the substrate. Indices are on the axes of each space group's standard setting. Each crystal was relaxed beforehand in r²SCAN+rVV10 in VASP. The learned potential PET-MAD ranked its faces and endings, and with D3 chose the arrangement, and but for magnetic metals and some other magnets set the film's thinning and inner displacements and each slab's far face, which DFT holds as they are. r²SCAN+rVV10 in our DFT code (PAW, 480 eV, dipole correction) relaxed up to 6 Å on each side of the interface, and the same atoms of each slab alone, for up to three pairs of endings. The values are those of the pair with the highest work of separation less the cost of its two cuts, which is the potential's less what the bare slabs gain in DFT. Band edges are those of the unstrained bulk crystals in HSE06, plus any spin–orbit shift from r²SCAN in VASP, lined up by the atoms' potentials in each slab's middle, and followed to the interface along any field there.", "check_against_measurements": {"summary": "The barriers were compared with published measurements on 249 pairs, whatever face was measured and with a pair's two barriers related by its measured gap, and were 0.45 eV off for electrons and 0.53 for holes (root mean square), with the largest misses on wide gaps. Their differences between two substrates under one metal beat predicting none, though for electrons only narrowly without the gaps of over 5 eV, but those between two metals on one substrate didn't: they were 0.44 eV off against 0.38, though 70% of those measured at 0.2 eV or more had the right sign. The works were compared with those of 62 pairs, mostly from liquid drops on ceramics or glass and then raised by 28% (the median by which the solid metals' calculated surface energies exceed their liquids' measured surface tensions), and were 0.76 J/m² too high on average, most of all on nitrides, SiC and diamond, and their differences were worse than predicting none (1.04 against 0.54 J/m²). The dipole is unchecked. Where two metals' barriers were calculated to differ by 0.65 eV or more, the measured difference was typically a third of that, so a ranking of metals is the calculation's, and may not hold in real contacts. The 25 electron barriers that were calculated at 0.6 eV or less, with 1.5 eV or more for holes, were 0.5 eV too low on average. About a fifth of the library was added after this comparison: most of its magnets, ordered alloys and semimetals, every crystal of over 24 atoms, and those with Pr, Nd or a noble gas. Eleven electron barriers with those metals, seven of them Cr's, were then 0.77 eV off, or 0.43 without Cr on BN, which was 2.2 eV too low. Three more were stopped unfinished.", "properties": {"electron barrier": {"bar": "missed, with an error in a change of substrate of 0.63 eV, against a bar of 0.40 and 1.31 for predicting no change", "least_change_taken_as_resolved": "0.65 eV"}, "hole barrier": {"bar": "missed, with an error in a change of substrate of 0.80 eV, against a bar of 0.40 and 1.71 for predicting no change", "least_change_taken_as_resolved": "0.8 eV"}}, "failed": {"a barrier's change between two metals on one substrate": "an error of 0.44 eV, against a bar of 0.40 and 0.38 for predicting no change", "work of separation": "an error in a change of 1.04 J/m², against a bar of 0.45 and 0.54 for predicting no change"}}, "known_limit": "Against measurements of liquid metals on crystals with a gap, this method's works of separation did worse than predicting no change. They are those of ideal, clean faces, and can be many times the measured ones, above all on diamond, SiC and nitrides.", "warnings": ["Nothing tests how far the two crystals would react in time, or whether this interface could be grown. Other faces, endings or oxygen contents can give very different values."], "substrate": {"formula": "InSe", "space_group": "P6_3/mmc", "lattice_lengths_A": [4.026, 4.026, 16.911], "face": "(0001)", "cells_in_the_ending": 1, "outer_planes_before_relaxing": "Se, In at 1.3 Å", "on_the_relaxed_bare_face": "each element's outermost atom lies at a depth of 0.0 Å for Se and 1.3 Å for In", "hse06_gap_eV": 1.12, "r2scan_rvv10_gap_without_spin_orbit_coupling_eV": 0.81, "spin_orbit_coupling_included": true, "bare_ionisation_energy_eV": 5.69, "bare_electron_affinity_eV": 4.57}, "film": {"formula": "NiGe", "space_group": "Pnma", "lattice_lengths_A": [5.315, 3.426, 5.777], "face": "(101)", "cells_in_the_ending": 1, "outer_planes_before_relaxing": "Ni₂Ge, Ge at 0.8 Å, Ge at 1.6 Å, Ni₂Ge at 2.4 Å", "on_the_relaxed_bare_face": "each element's outermost atom lies at a depth of 0.0 Å for Ge and 0.1 Å for Ni", "note": "The lattice lengths are the unstrained crystal's, and the bare levels the strained film's.", "bare_work_function_eV": 4.71}, "fit": "2 cells of NiGe(101) on 4 of InSe(0001), with [010] along [1-100], in 56.1 Å² and 96 atoms; the film is strained by +2.6% and +1.8% in the plane and −1.3% along its normal", "values": {"electron_barrier_eV": 0.27, "hole_barrier_eV": 0.85, "work_of_separation_J_per_m2": 0.67, "shortest_distance_across_A": 2.36, "interface_dipole_eV": -0.13}, "standard_errors": {}, "definitions": {"electron_barrier_eV": "The substrate's conduction edge less the Fermi level.", "hole_barrier_eV": "The Fermi level less the substrate's valence edge.", "work_of_separation_J_per_m2": "The energy to part the interface into two relaxed slabs, with the film still strained.", "shortest_distance_across_A": "The shortest distance between an atom of the substrate and one of the film.", "interface_dipole_eV": "How far joining raises the film's levels against the substrate's, from where a common vacuum level puts them."}, "search": ["the learned potential PET-MAD, with D3's dispersion, relaxed 32 placings of 2 pairs of endings, and has a work of separation of 0.83 J/m² for this one", "InSe ends, before relaxing and in one cell of its face, in Se, In at 1.3 Å", "NiGe ends, before relaxing and in one cell of its face, in Ni₂Ge, Ge at 0.8 Å, Ge at 1.6 Å, Ni₂Ge at 2.4 Å"], "other_endings": ["in the same DFT with NiGe ending in Ge, Ni₂Ge at 0.8 Å, Ni₂Ge at 2.3 Å, which ranks 0.32 J/m² behind: electron barrier 0.10 eV, hole barrier 1.02 eV, dipole +0.16 eV and work of separation 0.28 J/m², with a bare work function of 4.84 eV for NiGe and Ge–Se nearest across (its joined cell's furthest atom, of Ge, moved 1.52 Å; less sure, for charge in r²SCAN's own bands, a rearranged joined cell and a rearranged bare slab)"], "bonding": "shortest distance across 2.36 Å (Ni–Se, the film's atom first); contacts within 1.17 times their covalent radii and 0.7 Å of both atoms' shortest: Ni–Se 7.1 per nm² at 2.36–2.48 Å", "structure": {"cell_A": [[0.0, 6.973, 0.0], [-8.051, 0.0, 0.0], [0.0, 0.0, 48.0]], "symbols": "Se In In Se Se In In Se Se In In Se Se In In Se Se In In Se Se In In Se Se In In Se Se In In Se Se In In Se Se In In Se Se In In Se Se In In Se Ni Ni Ge Ge Ge Ge Ni Ni Ni Ni Ge Ge Ge Ge Ni Ni Ni Ni Ge Ge Ge Ge Ni Ni Ni Ni Ge Ge Ge Ge Ni Ni Ni Ni Ge Ge Ge Ge Ni Ni Ni Ni Ge Ge Ge Ge Ni Ni", "substrate_atoms": 48, "positions_from_the_learned_potential_A": [[-4.02, 2.33, 6.77], [-2.01, 1.17, 8.04], [-2.01, 1.16, 10.84], [-4.03, 2.32, 12.1], [-2.01, 1.16, 15.23], [-4.03, 2.32, 16.5], [-4.03, 2.32, 19.29], [-2.01, 1.16, 20.56], [-4.03, 2.32, 23.69], [-2.03, 1.15, 24.97], [-2.21, 1.03, 27.8], [-4.24, 2.31, 29.08], [-6.03, 5.82, 6.77], [-4.02, 4.66, 8.04], [-4.03, 4.65, 10.84], [-6.04, 5.81, 12.1], [-4.03, 4.65, 15.23], [-6.04, 5.81, 16.5], [-6.04, 5.81, 19.29], [-4.03, 4.65, 20.56], [-6.04, 5.81, 23.69], [-4.01, 4.65, 24.96], [-3.71, 4.62, 27.77], [-5.77, 5.82, 28.93], [-8.04, 2.33, 6.77], [-6.03, 1.17, 8.04], [-6.04, 1.16, 10.84], [0.0, 2.32, 12.1], [-6.04, 1.16, 15.23], [0.0, 2.32, 16.5], [0.0, 2.32, 19.29], [-6.04, 1.16, 20.56], [0.0, 2.32, 23.69], [-6.04, 1.16, 24.92], [-6.2, 1.2, 27.69], [-0.22, 2.32, 28.98], [-2.01, 5.82, 6.77], [-8.05, 4.66, 8.04], [0.0, 4.65, 10.84], [-2.01, 5.81, 12.1], [0.0, 4.65, 15.23], [-2.01, 5.81, 16.5], [-2.01, 5.81, 19.29], [0.0, 4.65, 20.56], [-2.01, 5.81, 23.69], [-8.05, 4.66, 24.94], [-7.94, 4.68, 27.75], [-1.74, 5.74, 29.38], [-4.97, 5.74, 41.11], [-0.93, 4.0, 41.08], [-7.33, 5.74, 41.23], [-2.6, 5.74, 40.68], [-4.7, 4.0, 39.66], [-7.96, 4.0, 39.01], [-6.32, 5.74, 38.9], [-2.31, 4.0, 38.89], [-0.49, 5.74, 37.42], [-4.55, 4.0, 37.35], [-2.85, 5.74, 37.34], [-6.12, 5.74, 36.62], [-0.24, 3.99, 35.82], [-3.49, 3.99, 35.11], [-1.82, 5.74, 35.14], [-5.86, 4.01, 35.02], [-4.05, 5.74, 33.54], [-0.05, 3.95, 33.53], [-6.43, 5.74, 33.43], [-1.61, 5.73, 32.87], [-3.72, 4.02, 31.85], [-7.0, 3.96, 31.38], [-5.39, 5.76, 31.27], [-1.34, 4.1, 31.24], [-4.97, 2.26, 41.11], [-0.93, 0.51, 41.08], [-7.33, 2.26, 41.23], [-2.6, 2.26, 40.68], [-4.7, 0.51, 39.66], [-7.96, 0.51, 39.01], [-6.32, 2.25, 38.9], [-2.31, 0.51, 38.89], [-0.49, 2.25, 37.42], [-4.55, 0.51, 37.35], [-2.85, 2.25, 37.34], [-6.12, 2.25, 36.62], [-0.24, 0.52, 35.82], [-3.49, 0.52, 35.11], [-1.8, 2.25, 35.04], [-5.85, 0.5, 35.02], [-4.0, 2.26, 33.52], [-0.06, 0.54, 33.54], [-6.37, 2.25, 33.44], [-1.63, 2.25, 32.69], [-3.71, 0.48, 31.85], [-7.02, 0.55, 31.38], [-5.29, 2.24, 31.29], [-1.35, 0.39, 31.24]], "relaxed_positions_A": [[-4.02, 2.33, 6.77], [-2.01, 1.17, 8.04], [-2.01, 1.16, 10.84], [-4.03, 2.32, 12.1], [-2.01, 1.16, 15.23], [-4.03, 2.32, 16.5], [-4.03, 2.32, 19.29], [-2.01, 1.16, 20.56], [-4.03, 2.32, 23.69], [-2.02, 1.18, 24.98], [-2.4, 0.81, 27.76], [-4.25, 2.37, 29.09], [-6.03, 5.82, 6.77], [-4.02, 4.66, 8.04], [-4.03, 4.65, 10.84], [-6.04, 5.81, 12.1], [-4.03, 4.65, 15.23], [-6.04, 5.81, 16.5], [-6.04, 5.81, 19.29], [-4.03, 4.65, 20.56], [-6.04, 5.81, 23.69], [-4.01, 4.63, 24.97], [-3.68, 4.78, 27.78], [-5.86, 5.77, 28.93], [-8.04, 2.33, 6.77], [-6.03, 1.17, 8.04], [-6.04, 1.16, 10.84], [0.0, 2.32, 12.1], [-6.04, 1.16, 15.23], [0.0, 2.32, 16.5], [0.0, 2.32, 19.29], [-6.04, 1.16, 20.56], [0.0, 2.32, 23.69], [-6.03, 1.17, 24.92], [-6.16, 1.19, 27.7], [-0.29, 2.15, 28.83], [-2.01, 5.82, 6.77], [-8.05, 4.66, 8.04], [0.0, 4.65, 10.84], [-2.01, 5.81, 12.1], [0.0, 4.65, 15.23], [-2.01, 5.81, 16.5], [-2.01, 5.81, 19.29], [0.0, 4.65, 20.56], [-2.01, 5.81, 23.69], [-8.06, 4.66, 24.95], [-8.04, 4.61, 27.78], [-1.69, 5.6, 29.63], [-4.93, 5.71, 41.16], [-0.89, 3.97, 41.13], [-7.29, 5.71, 41.28], [-2.56, 5.71, 40.73], [-4.66, 3.97, 39.72], [-7.93, 3.96, 39.06], [-6.28, 5.71, 38.95], [-2.28, 3.97, 38.94], [-0.46, 5.71, 37.47], [-4.51, 3.97, 37.4], [-2.82, 5.71, 37.39], [-6.08, 5.71, 36.67], [-0.19, 3.95, 35.89], [-3.45, 3.95, 35.16], [-1.77, 5.71, 35.19], [-5.82, 3.97, 35.06], [-4.09, 5.73, 33.63], [-0.07, 3.92, 33.62], [-6.47, 5.7, 33.46], [-1.67, 5.71, 32.93], [-3.76, 4.0, 31.94], [-7.04, 3.93, 31.42], [-5.42, 5.71, 31.32], [-1.35, 4.05, 31.37], [-4.93, 2.22, 41.16], [-0.89, 0.48, 41.13], [-7.29, 2.22, 41.28], [-2.56, 2.22, 40.73], [-4.66, 0.48, 39.72], [-7.93, 0.48, 39.06], [-6.28, 2.22, 38.95], [-2.28, 0.48, 38.94], [-0.46, 2.22, 37.47], [-4.51, 0.48, 37.4], [-2.82, 2.22, 37.39], [-6.08, 2.22, 36.67], [-0.18, 0.49, 35.89], [-3.45, 0.49, 35.18], [-1.75, 2.22, 35.07], [-5.82, 0.47, 35.06], [-4.06, 2.21, 33.6], [-0.08, 0.51, 33.6], [-6.41, 2.22, 33.48], [-1.69, 2.2, 32.72], [-3.76, 0.45, 31.88], [-7.03, 0.53, 31.41], [-5.31, 2.25, 31.33], [-1.34, 0.35, 31.31]], "largest_force_eV_per_A": 0.043}, "run_times": ["structure search with the learned potential PET-MAD and D3 (96 atoms): 145 s on 16 vCPUs (AMD EPYC).", "r²SCAN+rVV10 potentials and edges of a bulk crystal in our DFT code (8 atoms): 8 s on 16 vCPUs (Intel Xeon).", "HSE06 band edges of a bulk crystal in our DFT code (8 atoms): 14 s on 16 vCPUs (Intel Xeon).", "r²SCAN+rVV10 relaxation of a slab in our DFT code, 5 runs (48 to 96 atoms): 24 to 370 s each on 16 vCPUs (AMD EPYC, Intel Xeon).", "r²SCAN+rVV10 single point of a slab in our DFT code, 5 runs (48 to 96 atoms): 57 to 404 s each on 16 vCPUs (AMD EPYC, Intel Xeon)."]}